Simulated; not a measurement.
{"series": "Ordered monolayers: R–PO(OH)₂ → RPO₃H* + ½ H₂; bare Al(111); 2.90 molecules per nm²", "what_changes": "the tail", "about": "These values are gathered from the members' own records, and the series may have further members that aren't given here. A pair of members is compared in the methods that have both. The methods disagree on it if two put it in opposite orders, each by more than any stated margin, and it's otherwise too close to tell if one is within that margin. Signs are counted likewise. A percentage is null where the mean size is within the margin. Agreement between methods doesn't show that they're right.", "quantities": [{"quantity": "the energy of the equation, per molecule, in eV", "methods_and_checks": ["Plane-wave PAW DFT in VASP 6.6.1, at 0 K with no vibrations. rev-vdW-DF2 relaxed the structures, and r²SCAN+rVV10, optB88-vdW and BEEF-vdW are single points on those. This slab is thin: in single points with six more planes, three layers bound 0.05 to 0.14 eV (3 to 4%) more weakly, and their changes of work function were up to 0.1 eV (8%) more negative. These calculations missed our marks against measured monolayers, as their changes of work function are off by 69 to 87%, mostly too negative, and their energies are unchecked. A second, harder search of 55 random layers found a packing over 0.1 eV lower for 3 of them, by up to 0.3 eV (16%). It moved their changes of work function, which depend strongly on the packing, by about 0.14 eV (12%) on average, and by up to 1.6 eV."], "members": [{"member": "R = 1H,1H,2H,2H-perfluorohexyl", "rev-vdW-DF2": -2.81, "r²SCAN+rVV10": -2.86, "optB88-vdW": -3.25, "BEEF-vdW": -2.64}, {"member": "R = pentafluorophenyl", "rev-vdW-DF2": -2.7, "r²SCAN+rVV10": -2.69, "optB88-vdW": -3.04, "BEEF-vdW": -2.52}, {"member": "R = 1H,1H,2H,2H-perfluorodecyl", "rev-vdW-DF2": -3.12, "r²SCAN+rVV10": -3.24, "optB88-vdW": -3.81, "BEEF-vdW": -3.04}], "agreement": {"margin": 0.1, "all methods": {"on_each_member's_sign": {"agree": 3, "disagree": 0}, "on_each_pair's_order": {"agree": 3, "disagree": 0}}, "r²SCAN+rVV10 against rev-vdW-DF2": {"on_each_member's_sign": {"agree": 3, "disagree": 0}, "on_each_pair's_order": {"agree": 3, "disagree": 0}, "mean_difference": -0.0533, "mean_absolute_difference_as_percent_of_the_mean_size": 2.1, "mean_absolute_difference_in_changes_between_members_as_percent_of_their_mean_size": 31.0}, "optB88-vdW against rev-vdW-DF2": {"on_each_member's_sign": {"agree": 3, "disagree": 0}, "on_each_pair's_order": {"agree": 3, "disagree": 0}, "mean_difference": -0.49, "mean_absolute_difference_as_percent_of_the_mean_size": 17.0, "mean_absolute_difference_in_changes_between_members_as_percent_of_their_mean_size": 83.3}, "BEEF-vdW against rev-vdW-DF2": {"on_each_member's_sign": {"agree": 3, "disagree": 0}, "on_each_pair's_order": {"agree": 3, "disagree": 0}, "mean_difference": 0.143, "mean_absolute_difference_as_percent_of_the_mean_size": 5.0, "mean_absolute_difference_in_changes_between_members_as_percent_of_their_mean_size": 23.8}}}, {"quantity": "the change of work function, in eV", "methods_and_checks": ["Plane-wave PAW DFT in VASP 6.6.1, at 0 K with no vibrations. rev-vdW-DF2 relaxed the structures, and r²SCAN+rVV10, optB88-vdW and BEEF-vdW are single points on those. This slab is thin: in single points with six more planes, three layers bound 0.05 to 0.14 eV (3 to 4%) more weakly, and their changes of work function were up to 0.1 eV (8%) more negative. These calculations missed our marks against measured monolayers, as their changes of work function are off by 69 to 87%, mostly too negative, and their energies are unchecked. A second, harder search of 55 random layers found a packing over 0.1 eV lower for 3 of them, by up to 0.3 eV (16%). It moved their changes of work function, which depend strongly on the packing, by about 0.14 eV (12%) on average, and by up to 1.6 eV."], "members": [{"member": "R = 1H,1H,2H,2H-perfluorohexyl", "rev-vdW-DF2": -0.39, "r²SCAN+rVV10": -0.47, "optB88-vdW": -0.36, "BEEF-vdW": -0.32}, {"member": "R = pentafluorophenyl", "rev-vdW-DF2": -0.34, "r²SCAN+rVV10": -0.46, "optB88-vdW": -0.3, "BEEF-vdW": -0.26}, {"member": "R = 1H,1H,2H,2H-perfluorodecyl", "rev-vdW-DF2": -0.09, "r²SCAN+rVV10": -0.16, "optB88-vdW": -0.04, "BEEF-vdW": -0.01}], "agreement": {"margin": 0.3, "all methods": {"on_each_member's_sign": {"agree": 1, "disagree": 0, "too_close_to_tell": 2}, "on_each_pair's_order": {"agree": 0, "disagree": 0, "too_close_to_tell": 3}}, "r²SCAN+rVV10 against rev-vdW-DF2": {"on_each_member's_sign": {"agree": 2, "disagree": 0, "too_close_to_tell": 1}, "on_each_pair's_order": {"agree": 0, "disagree": 0, "too_close_to_tell": 3}, "mean_difference": -0.09, "mean_absolute_difference_as_percent_of_the_mean_size": null, "mean_absolute_difference_in_changes_between_members_as_percent_of_their_mean_size": null}, "optB88-vdW against rev-vdW-DF2": {"on_each_member's_sign": {"agree": 1, "disagree": 0, "too_close_to_tell": 2}, "on_each_pair's_order": {"agree": 0, "disagree": 0, "too_close_to_tell": 3}, "mean_difference": 0.04, "mean_absolute_difference_as_percent_of_the_mean_size": null, "mean_absolute_difference_in_changes_between_members_as_percent_of_their_mean_size": null}, "BEEF-vdW against rev-vdW-DF2": {"on_each_member's_sign": {"agree": 1, "disagree": 0, "too_close_to_tell": 2}, "on_each_pair's_order": {"agree": 0, "disagree": 0, "too_close_to_tell": 3}, "mean_difference": 0.0767, "mean_absolute_difference_as_percent_of_the_mean_size": null, "mean_absolute_difference_in_changes_between_members_as_percent_of_their_mean_size": null}}}]}